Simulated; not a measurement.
{"property": "segregation of a dopant, solute or vacancy to a planar fault", "host": "Ag", "host_structure": "fcc", "fault": "top of the slip by 1/6[1 1 -2] on (1 1 1)", "guest": "Zn on a site of Ag", "series": ["Guests on sites of Ag at the top of the slip by 1/6[1 1 -2] on (1 1 1) in fcc Ag"], "definition": "A segregation energy is that of the cell with the guest at a site, less that with it at the reference, 10.7 Å from the fault's middle. A negative one means that the fault binds the guest. The crystal has slipped by 0.52 of the vector, where its energy is highest, so a negative one lowers the barrier to slip.", "method": "r²SCAN, with plane waves and PAW, in a fixed periodic cell of 108 sites, in which the faults lie 21 Å apart and the guest 10.1 Å from its images. The learned potential PET-MAD, which knows no charge, relaxed 15 starts, with the guest or its neighbours pushed off each site. r²SCAN relaxed every atom, from each ideal site, keeping each start's symmetry, with each atomic plane's centre held sideways. The plane waves faded out smoothly about a cutoff of 420 eV, with Gaussian smearing of 0.2 eV, and energies are taken to zero width. It was relaxed on 4×4×1 k-points, and its energy is on 6×6×2. The DFT code's search for lower electronic states ran on each final structure, on the coarser mesh, and included magnetic ones. PBEsol and RPBE repeated the main sites as single points on r²SCAN's structures, at 330 and 330 eV. The structures were scaled by 0.988 for PBEsol and 1.026 for RPBE, which brings the pure host to that functional's own volume. There is no spin–orbit coupling, and no vibration or temperature. Neighbours are listed out to 3.54 Å, or to 1.22 times the nearest one's distance if that is more.", "known_errors": "These segregation energies haven't been checked against measurements. Wider or longer cells, or denser k-meshes, moved the energies of ten substitutional solutes in nonmagnetic elemental metals by 0.005 eV (5%) on average, and at most by 0.02. Larger cells weren't tried in compounds. A search with three times the starts and no symmetry changed one of 13 cases drawn at random, none of them an interstitial, by over 0.01 eV. That was Ni in TiN, by 0.06, which can leave its site in several directions. A metal's expansion is an estimate, corrected by the finer mesh's stress and a guessed stiffness, and can differ by 0.05 Å from its relaxed structure's.", "segregation_energy_on_the_site_nearest_the_fault's_middle_eV": {"r2SCAN": -0.005, "PBEsol": -0.014, "RPBE": -0.007}, "agreement": "A method is within 0.01 of zero, so the sign is unsure. They span 0.009, or 104% of their mean size.", "sites": [{"height_ang": -1.22, "segregation_energy_eV": {"r2SCAN": -0.005, "PBEsol": -0.014, "RPBE": -0.007}, "r2SCAN": {"without_the_guest": {"neighbours_ang": "2 Ag at 2.839, 9 Ag at 2.904, 1 Ag at 3.479, 1 Ag at 3.527", "bader_charge_e": 0.0}, "neighbours_ang": "2 Ag at 2.793, 1 Ag at 2.844, 2 Ag at 2.851, 4 Ag at 2.863, 2 Ag at 2.888, 1 Ag at 3.528", "move_off_the_site_ang": 0.04, "bader_charge_e": 0.31, "segregation_on_the_coarser_mesh_eV": -0.019}}, {"height_ang": -3.59, "segregation_energy_eV": {"r2SCAN": 0.004, "PBEsol": -0.001, "RPBE": 0.002}, "r2SCAN": {"without_the_guest": {"neighbours_ang": "12 Ag at 2.903", "bader_charge_e": 0.0}, "neighbours_ang": "12 Ag at 2.873", "move_off_the_site_ang": 0.0, "bader_charge_e": 0.32, "segregation_on_the_coarser_mesh_eV": -0.004}}, {"height_ang": -5.96, "segregation_energy_eV": {"r2SCAN": 0.004}, "r2SCAN": {"without_the_guest": {"neighbours_ang": "12 Ag at 2.903", "bader_charge_e": 0.0}, "neighbours_ang": "12 Ag at 2.873", "move_off_the_site_ang": 0.0, "bader_charge_e": 0.31, "segregation_on_the_coarser_mesh_eV": 0.005}}, {"height_ang": -8.33, "segregation_energy_eV": {"r2SCAN": 0.001}, "r2SCAN": {"without_the_guest": {"neighbours_ang": "12 Ag at 2.903", "bader_charge_e": 0.0}, "neighbours_ang": "12 Ag at 2.874", "move_off_the_site_ang": 0.0, "bader_charge_e": 0.31, "segregation_on_the_coarser_mesh_eV": 0.004}}, {"height_ang": -10.7, "role": "the reference", "stands_at_eV": 0.0, "r2SCAN": {"without_the_guest": {"neighbours_ang": "12 Ag at 2.903", "bader_charge_e": 0.0}, "neighbours_ang": "12 Ag at 2.873", "move_off_the_site_ang": 0.0, "bader_charge_e": 0.31}}], "change_in_the_fault's_energy_for_each_percent_of_those_sites_mJ_per_m2": {"about": "It's an estimate for dilute guests spread at random, with no segregation. One part sums the energies on the 6 atomic planes of Ag nearest the fault, and is uncertain by about 0.7, from the reference alone. The other is from the fault's own stress, as each per cent changes the lattice by −0.059%, taken as alike along all axes.", "r2SCAN": -0.3, "its_parts": {"from_the_sites": 0.1, "from_the_lattice": -0.4}}, "relaxation_volume_at_the_reference_from_the_cell's_pressure_r2SCAN_ang3": -3.1, "clean_fault_r2SCAN": {"energy_mJ_per_m2": 103, "expansion_along_the_normal_ang": 0.07, "volume_for_each_site_ang3": 17.36}, "perfect_crystal_r2SCAN": {"space_group": "Fm-3m (225)", "unstrained_cell_to_which_the_indices_refer": {"a_ang": 4.105, "b_ang": 4.105, "c_ang": 4.105, "alpha": 90.0, "beta": 90.0, "gamma": 90.0}, "bulk_modulus_at_fixed_shape_and_sites_GPa": 103}, "structures_r2SCAN": {"about": "The atoms are those nearest the guest, in Å from it, with z along the fault's normal.", "cell_ang": [[8.708, -5.028, 0.0], [0.0, 10.055, 0.0], [0.755, 0.436, 21.407]], "at_a_height_of_-1.22_ang": ["Zn 0.000 0.000 0.000", "Ag 0.742 -1.213 2.404", "Ag -0.680 1.249 2.404", "Ag -1.436 -0.829 -2.310", "Ag 1.440 -0.829 -2.317", "Ag 0.002 1.661 -2.317", "Ag 1.429 2.481 0.047", "Ag 2.863 -0.002 0.047", "Ag -1.425 -2.482 0.045", "Ag -2.862 0.007 0.045", "Ag 1.442 -2.502 0.016", "Ag -1.446 2.500 0.016", "Ag -2.164 -1.249 2.491", "Ag 2.224 1.284 2.493", "Ag 2.911 1.681 -2.330", "Ag -0.002 -3.361 -2.344", "Ag -2.912 1.679 -2.344", "Ag -0.699 -3.755 2.474", "Ag -3.601 1.272 2.474", "Ag 3.660 -1.241 2.475", "Ag 0.756 3.790 2.475", "Ag -0.691 -0.399 4.825", "Ag 1.453 0.839 -4.699", "Ag 0.001 -1.674 -4.701", "Ag -1.449 0.837 -4.701", "Ag 2.200 -3.742 2.463", "Ag -2.141 3.776 2.463", "Ag -4.345 -0.834 -2.327", "Ag -2.895 -3.346 -2.327", "Ag 2.899 -3.353 -2.337"], "at_the_reference": ["Zn 0.000 0.000 0.000", "Ag 1.436 0.829 2.345", "Ag -1.436 -0.829 -2.345", "Ag 0.000 -1.658 2.345", "Ag 1.436 -0.829 -2.345", "Ag -1.436 0.829 2.345", "Ag 0.000 1.658 -2.345", "Ag 1.437 2.489 0.000", "Ag 2.875 0.000 0.000", "Ag -1.437 -2.489 0.000", "Ag 1.437 -2.489 0.000", "Ag -2.875 0.000 0.000", "Ag -1.437 2.489 0.000", "Ag 0.000 -3.357 -2.373", "Ag 2.908 -1.679 2.373", "Ag -2.908 1.679 -2.373", "Ag 0.000 3.357 2.373", "Ag 2.908 1.679 -2.373", "Ag -2.908 -1.679 2.373", "Ag 1.450 0.837 -4.734", "Ag 2.898 3.349 2.366", "Ag -4.349 -0.835 -2.366", "Ag 4.349 0.835 2.366", "Ag -2.898 -3.349 -2.366", "Ag -1.450 -0.837 4.734", "Ag 1.451 -4.184 2.366", "Ag 2.898 -3.349 -2.366", "Ag -2.898 3.349 2.366", "Ag -1.451 4.184 -2.366", "Ag 1.450 -0.837 4.735"]}, "run_times": ["r²SCAN relaxation of the perfect crystal, in the DFT code (1 atoms): 11 s on 8 vCPUs (AMD EPYC).", "r²SCAN single points of the perfect crystal, in the DFT code (9 atoms): 43 s on 8 vCPUs (AMD EPYC).", "r²SCAN relaxations and single points along a slip, in the DFT code, 2 runs (9 atoms): 97 to 761 s each on 16 vCPUs (AMD EPYC).", "a search of a guest's sites and forms on the learned potential PET-MAD (108 atoms): 33 s on 16 vCPUs (Intel Xeon).", "r²SCAN runs of the wide cell without a guest, in the DFT code, 2 runs (108 atoms): 107 to 490 s each on 16 vCPUs (AMD EPYC, AMD EPYC 9755).", "r²SCAN relaxation and single point of a guest at one site, in the DFT code, 5 runs (108 atoms): 1,221 to 1,786 s each on 16 vCPUs (AMD EPYC 9755, Intel Xeon 6975P-C).", "PBEsol search for the perfect crystal's volume, in the DFT code (1 atoms): 5 s on 8 vCPUs (AMD EPYC).", "PBEsol single points on r²SCAN's structures, in the DFT code, 3 runs (108 atoms): 424 to 575 s each on 16 vCPUs (AMD EPYC 9755, Intel Xeon 6975P-C).", "RPBE search for the perfect crystal's volume, in the DFT code (1 atoms): 6 s on 8 vCPUs (AMD EPYC).", "RPBE single points on r²SCAN's structures, in the DFT code, 3 runs (108 atoms): 446 to 769 s each on 16 vCPUs (Intel Xeon 6975P-C)."]}